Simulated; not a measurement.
{"formula": "Sc6SbTe2", "space_group": "Pnma", "property": "orbital make-up of the electronic states", "method": {"name": "r²SCAN, with Löwdin's projections of the states", "program": "our DFT code", "known_error": "In our tests on 61 crystals, our DFT code and VASP agreed within 0.05 eV on a centre and 1 point on a share nine times in ten, but another choice of orbitals often changes a share by 10 to 60% of itself, and typically moves a centre by 0.1 eV, or by 0.3 for an early metal's d and 0.7 for a metal's p."}, "notes": ["Our DFT code projects the states on free atoms' orbitals, made orthogonal by Löwdin's method, and our own script averages over energy, so counts and shares are approximate.", "A shell's centre is the mean energy of the middle 80% of its filled states, over all its element's atoms, and its marks are the means around their 10% and 90% points. Its count includes its share of the bonds, so a formally empty shell has one too.", "Energies are from the Fermi level, and states are counted down to −17 eV. A shell may have gaps between its marks, so its centre is a mean and needn't be a level. Weight in a distant band can pull a mark far out, and the centre too.", "Densities of states are of both spins, and are converged to about 5%, except beside narrow peaks and in dips. Those at the Fermi level are averaged over about 0.1 eV, so beside a steep edge they take in its tail.", "The rest of the states lies in shells that aren't named, such as most elements' outer s, or in no orbital, as between the atoms. Most metals' empty p shells aren't projected on, so their neighbours' counts and shares take in part of that weight.", "The d shell of Sc is wide enough to take in part of the neighbours' states, so its weight in the filled states and at the Fermi level can be too high.", "These states are calculated without spin–orbit coupling, which would split Sb 5p and Te 5p."], "caution": "The crystal's structure or ground state is in some doubt; see the notes after the results.", "values": {"filled_shells": {"Sc 3d": {"electrons_per_atom": 2.0, "centre_eV": -1.48, "lower_mark_eV": -5.2, "upper_mark_eV": -0.2}, "Sb 5s": {"electrons_per_atom": 1.5, "centre_eV": -10.24, "lower_mark_eV": -10.6, "upper_mark_eV": -8.8}, "Sb 5p": {"electrons_per_atom": 4.0, "centre_eV": -3.46, "lower_mark_eV": -4.9, "upper_mark_eV": -2.2}, "Te 5s": {"electrons_per_atom": 1.7, "centre_eV": -12.68, "lower_mark_eV": -13.1, "upper_mark_eV": -11.4}, "Te 5p": {"electrons_per_atom": 4.6, "centre_eV": -4.4, "lower_mark_eV": -5.7, "upper_mark_eV": -2.9}}, "states_at_the_fermi_level_per_eV_per_atom": 0.7, "mean_states_per_eV_per_atom_in_ranges_from_the_fermi_level": {"−1.5 to 0 eV": 0.75, "−0.3 to 0 eV": 0.78, "0 to 0.3 eV": 0.86, "0 to 1.5 eV": 0.93}, "shares_at_the_fermi_level_percent": {"Sc 3d": 89, "Te 5p": 1, "Sb 5p": 1, "the rest": 9}, "states_at_the_fermi_level_per_eV_per_atom_of_its_element": {"Sc 3d": 0.93, "Sb 5s": 0.004, "Sb 5p": 0.039, "Te 5s": 0.004, "Te 5p": 0.037}}, "structure": {"cell": {"a": 19.947, "b": 4.02, "c": 10.713}, "sites": [["Sc", "4c", 0.0078, 0.25, 0.1052], ["Sc", "4c", 0.1066, 0.25, 0.8399], ["Sc", "4c", 0.162, 0.25, 0.5332], ["Sc", "4c", 0.2736, 0.25, 0.2522], ["Sc", "4c", 0.3629, 0.25, 0.569], ["Sc", "4c", 0.4695, 0.25, 0.8767], ["Sb", "4c", 0.424, 0.25, 0.1442], ["Te", "4c", 0.1254, 0.25, 0.2742], ["Te", "4c", 0.2357, 0.25, 0.9667]], "relaxed_in": "r²SCAN", "starting_structure": "a guess, made by putting other elements into another crystal's structure, and relaxing or resizing it with learned potentials"}, "ground_state": {"method": "r²SCAN", "program": "our DFT code", "energy_above_hull_meV_per_atom": 0, "magnetic_order": "ferromagnetic", "kind_of_order_is_decided_in_this_method": false}, "notes_on_the_results": {"notes": ["Within 1.5 eV of the Fermi level the density of states, per eV and atom and averaged over about 0.1 eV, is highest (1.22) at +1.45 eV. Within 1.5 eV of the Fermi level it is lowest (0.082) at the lower end of that range.", "The remaining notes are on the crystal's structure and ground state.", "The magnetic order is undecided, since the lowest states are too close to rank with confidence. DFT often gives a metal weak moments that the real one lacks, so this one's may not be real."]}, "run_times": {"this_property": ["Our DFT code, r²SCAN single point with density of states, 2 runs (36 atoms, 384-point k-mesh for the density of states, spin-polarised): 12 min (108 k-points) and 15 min (195 k-points) on 16 vCPUs (AMD EPYC)."]}}